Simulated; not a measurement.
{"formula": "Ba7Ga(BO3)6", "space_group": "R-3", "property": "plasma frequency and Fermi velocity", "method": {"name": "r²SCAN", "program": "The DFT code and BoltzTraP2 26.3.1", "known_error": "In our tests on 28 metals, its plasma frequencies missed the measured ones by 13% in the median and were mostly too high, most of all in the magnets Fe and FeSn, at 1.7 and 2.6 times the measured."}, "notes": ["BoltzTraP2 interpolated the bands from 596 irreducible k-points. The sums over the Fermi surface are at 300 K, without spin–orbit coupling. The plasma frequency is Drude's, unscreened. All electrons are taken to have one mean free path λ, which isn't calculated. Correlations that make electrons heavier are left out.", "These are the figures of the magnetic order that is given, and can change much with that order.", "The remaining notes are on the crystal's structure and ground state.", "Without a U, r²SCAN can turn an insulating oxide or halide with moments into a metal.", "r²SCAN can give a metal moments that are too large, or that the real one lacks, and can choose the wrong order."], "caution": "The crystal's structure or ground state is in some doubt; see the notes after the results.", "values": {"plasma_frequency_eV": 0.38, "rms_fermi_velocity_1e5_m_per_s": 0.45, "resistivity_times_mean_free_path_1e-16_ohm_m2": 169, "lowest_plasma_frequency_eV": 0.3, "highest_plasma_frequency_eV": 0.41, "resistivity_times_mean_free_path_along_best_axis_1e-16_ohm_m2": 147, "resistivity_times_mean_free_path_along_worst_axis_1e-16_ohm_m2": 243, "spin_polarisation_of_current_percent": -100}, "structure": {"cell": {"a": 13.039, "c": 9.58}, "sites": [["Ba", "3a", 0, 0, 0], ["Ba", "18f", 0.042, 0.4711, 0.2999], ["Ga", "3b", 0, 0, 0.5], ["B", "18f", 0.0582, 0.19, 0.2551], ["O", "18f", 0.0069, 0.2529, 0.2062], ["O", "18f", 0.0359, 0.1463, 0.3913], ["O", "18f", 0.0388, 0.8647, 0.1728]], "relaxed_in": "r²SCAN", "starting_structure": "a guess, made by putting other elements into another crystal's structure, and relaxing or resizing it with learned potentials"}, "ground_state": {"method": "r²SCAN", "program": "dft", "energy_above_hull_meV_per_atom": 10, "magnetic_order": "ferromagnetic", "kind_of_order_is_decided_in_this_method": false}, "notes_on_the_results": {"notes": ["The plasma frequency is 0.41 eV in the ab plane and 0.30 along c, with a root mean square of 0.38.", "The resistivity times λ is 147 × 10⁻¹⁶ Ω m² in the ab plane and 243 along c, with a harmonic mean of 169.", "The mean plasma frequency is 0.01 eV for the majority spin and 0.38 eV for the minority spin, which add in squares. In these sums the two spins have 0.00 and 0.40 states per eV and atom. With one relaxation time, the current's spin polarisation is 100%, in favour of the minority spin.", "The remaining notes are on the crystal's structure and ground state.", "The magnetic order is undecided, since no order with opposed spins was tried.", "The ground state's Fermi level lies less than 0.1 eV below a gap of about 4.8 eV, with 1 hole between them for every 32 atoms. A functional without exact exchange, or a high symmetry, can spread out a carrier that the real crystal traps."]}, "run_times": {"this_property": ["r²SCAN single point with band energies, 8 runs (32 atoms, 6×6×6 k-mesh, spin-polarised): from 37 s (bands at 34 k-points) to 4.2 min (bands at 320 k-points) on 16 vCPUs (AMD EPYC), summing to 16 min.", "BoltzTraP2, band interpolation and Boltzmann transport, 4 runs (32 atoms, 12 bands): from 3 s (34 irreducible k-points) to 4 s (596 irreducible k-points) on 4 vCPUs (Intel Xeon), summing to 13 s.", "Together these used 4.2 vCPU-hours."]}}